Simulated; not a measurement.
{"series": "Clusters of 4 atoms on Ag(111)", "what_changes": "the metal", "about": "These values are gathered from the members' own records, and the series may have further members that aren't given here. A pair of members is compared in the methods that have both. The methods disagree on it if two put it in opposite orders, each by more than any stated margin, and it's otherwise too close to tell if one is within that margin. Signs are counted likewise. A percentage is null where the mean size is within the margin. Agreement between methods doesn't show that they're right.", "quantities": [{"quantity": "heaped less flat, for the whole cluster (positive if flat is lower), in eV", "methods_and_checks": ["Slab DFT in our DFT code, on the lowest flat and heaped clusters that a search with learned potentials and DFT found. Each semilocal method relaxed those, and any hybrid's or VASP's values are single points. A positive binding is a gain. One that breaks or much stretches a bond of the slab counts as reacted, and is used only where no other was found, or where most clusters react. A cluster is heaped if an atom sits on top of others, or stands over 1.2 Å above one and clearly further from the slab, so an upright one counts. Any other is called flat, and can be tilted, puckered or even three-dimensional. Either may be a saddle. This method missed our own marks against measurements. In r²SCAN+rVV10, dimers' binding on metals had a median error of 47% (0.09 eV; always guessing the measured median gives 34%), too strong in 6 of 14, with the right sign in 10 of 11 changes over 0.1 eV. Lone atoms' binding, nearly all on metals, had a median error of 26% (0.53 eV; always guessing the measured median gives 15%), too strong in 21 of 26, with the right sign in 48 of 62 changes over 0.1 eV. Whether the flat cluster of six is the lower gave the observed wetting in 50 of 59 pairs, and wrongly said 'wets' in 9 and 'does not wet' in 0, while guessing that metals alone are wetted gets 50. No nitride, silica or passivated face was among these. The search can miss a form's lowest cluster, and the slab, its mesh or a sheet's cell can be too small. A search of twice the effort from another seed, on 25 random pairs whose surface mostly stays intact, ended over 0.1 eV lower for 8 of 129 structures and as much higher for 1 (by at most 1.2 eV, or 11% of that one's binding against free atoms). It found 6 forms that the first hadn't, and missed 3. With a denser mesh (and a metal one layer thicker) or a wider sheet, the binding per atom of 12 clusters of four against free atoms moved by at most 0.09 eV (2%). Heaped less flat moved by at most 0.11 eV (10% of its mean size), but for one case whose new search missed the lowest heap, by 2.0 eV."], "members": [{"member": "Ag", "r²SCAN+rVV10": 0.58, "RPBE": 0.2, "PBEsol": 0.5}, {"member": "Al", "r²SCAN+rVV10": 0.61, "RPBE": 0.44, "PBEsol": 0.61}, {"member": "Au", "note": "Its own record lists doubts.", "r²SCAN+rVV10": 0.53, "RPBE": 0.16, "PBEsol": 0.45}, {"member": "Bi", "r²SCAN+rVV10": 1.55, "RPBE": 0.91, "PBEsol": 1.39}, {"member": "Co", "r²SCAN+rVV10": 0.37, "RPBE": 0.09}, {"member": "Cu", "r²SCAN+rVV10": 0.46, "RPBE": 0.18, "PBEsol": 0.44}, {"member": "Fe", "r²SCAN+rVV10": 0.15, "RPBE": -0.04}, {"member": "In", "note": "Its own record lists doubts.", "r²SCAN+rVV10": 0.73, "RPBE": 0.45, "PBEsol": 0.68}, {"member": "Ir", "r²SCAN+rVV10": 1.54, "RPBE": 1.14, "PBEsol": 1.34}, {"member": "Mg", "r²SCAN+rVV10": 0.81, "RPBE": 0.5, "PBEsol": 0.79}, {"member": "Mn", "r²SCAN+rVV10": 0.73, "RPBE": 0.36, "PBEsol": 0.63}, {"member": "Mo", "note": "A reacted structure lies 0.9 eV lower in r²SCAN+rVV10. Its own record lists doubts.", "r²SCAN+rVV10": 0.93, "RPBE": 0.47, "PBEsol": 0.83}, {"member": "Nb", "note": "Its own record lists doubts.", "r²SCAN+rVV10": 0.89, "RPBE": 0.49, "PBEsol": 0.97}, {"member": "Ni", "r²SCAN+rVV10": -0.03, "RPBE": -0.15}, {"member": "Pd", "note": "A reacted structure lies 0.3 eV lower in r²SCAN+rVV10. Its own record lists doubts.", "r²SCAN+rVV10": 1.14, "RPBE": 0.74, "PBEsol": 1.0}, {"member": "Pt", "note": "Its own record lists doubts.", "r²SCAN+rVV10": 1.0, "RPBE": 0.73, "PBEsol": 0.87}, {"member": "Re", "r²SCAN+rVV10": 0.93, "RPBE": 0.49, "PBEsol": 0.64}, {"member": "Rh", "r²SCAN+rVV10": 1.02, "RPBE": 0.71, "PBEsol": 0.94}, {"member": "Sb", "r²SCAN+rVV10": 1.67, "RPBE": 1.02, "PBEsol": 1.48}, {"member": "Sn", "note": "Its own record lists doubts.", "r²SCAN+rVV10": 0.67, "RPBE": 0.39, "PBEsol": 0.75}, {"member": "Ti", "r²SCAN+rVV10": 0.36, "RPBE": 0.02, "PBEsol": 0.47}, {"member": "W", "note": "Its own record lists doubts.", "r²SCAN+rVV10": 0.23, "RPBE": -0.13, "PBEsol": 0.27}, {"member": "Zn", "r²SCAN+rVV10": 0.39, "RPBE": 0.14, "PBEsol": 0.34}], "agreement": {"margin": 0.05, "RPBE against r²SCAN+rVV10": {"on_each_member's_sign": {"agree": 19, "disagree": 1, "too_close_to_tell": 3}, "on_each_pair's_order": {"agree": 219, "disagree": 3, "too_close_to_tell": 31}, "mean_difference": -0.346, "mean_absolute_difference_as_percent_of_the_mean_size": 45.9, "mean_absolute_difference_in_changes_between_members_as_percent_of_their_mean_size": 27.3}, "PBEsol against r²SCAN+rVV10": {"on_each_member's_sign": {"agree": 20, "disagree": 0}, "on_each_pair's_order": {"agree": 163, "disagree": 5, "too_close_to_tell": 22}, "mean_difference": -0.069, "mean_absolute_difference_as_percent_of_the_mean_size": 11.9, "mean_absolute_difference_in_changes_between_members_as_percent_of_their_mean_size": 25.8}}}, {"quantity": "binding per atom, against lone adatoms, in eV", "methods_and_checks": ["Slab DFT in our DFT code, on the lowest flat and heaped clusters that a search with learned potentials and DFT found. Each semilocal method relaxed those, and any hybrid's or VASP's values are single points. A positive binding is a gain. One that breaks or much stretches a bond of the slab counts as reacted, and is used only where no other was found, or where most clusters react. A cluster is heaped if an atom sits on top of others, or stands over 1.2 Å above one and clearly further from the slab, so an upright one counts. Any other is called flat, and can be tilted, puckered or even three-dimensional. Either may be a saddle. This method missed our own marks against measurements. In r²SCAN+rVV10, dimers' binding on metals had a median error of 47% (0.09 eV; always guessing the measured median gives 34%), too strong in 6 of 14, with the right sign in 10 of 11 changes over 0.1 eV. Lone atoms' binding, nearly all on metals, had a median error of 26% (0.53 eV; always guessing the measured median gives 15%), too strong in 21 of 26, with the right sign in 48 of 62 changes over 0.1 eV. Whether the flat cluster of six is the lower gave the observed wetting in 50 of 59 pairs, and wrongly said 'wets' in 9 and 'does not wet' in 0, while guessing that metals alone are wetted gets 50. No nitride, silica or passivated face was among these. The search can miss a form's lowest cluster, and the slab, its mesh or a sheet's cell can be too small. A search of twice the effort from another seed, on 25 random pairs whose surface mostly stays intact, ended over 0.1 eV lower for 8 of 129 structures and as much higher for 1 (by at most 1.2 eV, or 11% of that one's binding against free atoms). It found 6 forms that the first hadn't, and missed 3. With a denser mesh (and a metal one layer thicker) or a wider sheet, the binding per atom of 12 clusters of four against free atoms moved by at most 0.09 eV (2%). Heaped less flat moved by at most 0.11 eV (10% of its mean size), but for one case whose new search missed the lowest heap, by 2.0 eV."], "members": [{"member": "Ag", "r²SCAN+rVV10": 0.24, "RPBE": 0.13, "PBEsol": 0.23}, {"member": "Al", "r²SCAN+rVV10": 0.62, "RPBE": 0.6, "PBEsol": 0.5}, {"member": "Au", "note": "Its own record lists doubts.", "r²SCAN+rVV10": 0.21, "RPBE": 0.06, "PBEsol": 0.23}, {"member": "Bi", "r²SCAN+rVV10": 0.45, "RPBE": 0.43, "PBEsol": 0.45}, {"member": "Co", "r²SCAN+rVV10": 0.6, "RPBE": 0.81}, {"member": "Cu", "r²SCAN+rVV10": 0.4, "RPBE": 0.31, "PBEsol": 0.39}, {"member": "Fe", "r²SCAN+rVV10": 0.76, "RPBE": 0.92}, {"member": "In", "note": "Its own record lists doubts.", "r²SCAN+rVV10": 0.27, "RPBE": 0.18, "PBEsol": 0.23}, {"member": "Ir", "r²SCAN+rVV10": 1.88, "RPBE": 1.77, "PBEsol": 1.96}, {"member": "Mg", "r²SCAN+rVV10": 0.14, "RPBE": 0.18, "PBEsol": 0.04}, {"member": "Mn", "r²SCAN+rVV10": 0.41, "RPBE": 0.48, "PBEsol": 0.48}, {"member": "Mo", "note": "A reacted structure lies 0.9 eV lower in r²SCAN+rVV10. Its own record lists doubts.", "r²SCAN+rVV10": 1.53, "RPBE": 1.87, "PBEsol": 2.37}, {"member": "Nb", "note": "Its own record lists doubts.", "r²SCAN+rVV10": 2.12, "RPBE": 2.26, "PBEsol": 2.57}, {"member": "Ni", "r²SCAN+rVV10": 0.71, "RPBE": 0.75}, {"member": "Pd", "note": "A reacted structure lies 0.3 eV lower in r²SCAN+rVV10. Its own record lists doubts.", "r²SCAN+rVV10": 0.48, "RPBE": 0.35, "PBEsol": 0.52}, {"member": "Pt", "note": "Its own record lists doubts.", "r²SCAN+rVV10": 0.72, "RPBE": 0.56, "PBEsol": 0.74}, {"member": "Re", "r²SCAN+rVV10": 2.51, "RPBE": 2.62, "PBEsol": 3.07}, {"member": "Rh", "r²SCAN+rVV10": 1.18, "RPBE": 1.12, "PBEsol": 1.31}, {"member": "Ru", "r²SCAN+rVV10": 1.56, "RPBE": 1.77, "PBEsol": 2.14}, {"member": "Sb", "r²SCAN+rVV10": 0.44, "RPBE": 0.42, "PBEsol": 0.45}, {"member": "Sn", "note": "Its own record lists doubts.", "r²SCAN+rVV10": 0.62, "RPBE": 0.58, "PBEsol": 0.58}, {"member": "Ti", "r²SCAN+rVV10": 0.8, "RPBE": 1.09, "PBEsol": 1.19}, {"member": "W", "note": "Its own record lists doubts.", "r²SCAN+rVV10": 2.64, "RPBE": 2.76, "PBEsol": 3.19}, {"member": "Zn", "r²SCAN+rVV10": 0.21, "RPBE": 0.13, "PBEsol": 0.14}], "agreement": {"margin": 0.04, "RPBE against r²SCAN+rVV10": {"on_each_member's_sign": {"agree": 24, "disagree": 0}, "on_each_pair's_order": {"agree": 245, "disagree": 7, "too_close_to_tell": 24}, "mean_difference": 0.0271, "mean_absolute_difference_as_percent_of_the_mean_size": 13.1, "mean_absolute_difference_in_changes_between_members_as_percent_of_their_mean_size": 20.6}, "PBEsol against r²SCAN+rVV10": {"on_each_member's_sign": {"agree": 20, "disagree": 0, "too_close_to_tell": 1}, "on_each_pair's_order": {"agree": 191, "disagree": 2, "too_close_to_tell": 17}, "mean_difference": 0.16, "mean_absolute_difference_as_percent_of_the_mean_size": 21.3, "mean_absolute_difference_in_changes_between_members_as_percent_of_their_mean_size": 33.9}}}, {"quantity": "energy per atom over the bulk metal, in eV", "methods_and_checks": ["Slab DFT in our DFT code, on the lowest flat and heaped clusters that a search with learned potentials and DFT found. Each semilocal method relaxed those, and any hybrid's or VASP's values are single points. A positive binding is a gain. One that breaks or much stretches a bond of the slab counts as reacted, and is used only where no other was found, or where most clusters react. A cluster is heaped if an atom sits on top of others, or stands over 1.2 Å above one and clearly further from the slab, so an upright one counts. Any other is called flat, and can be tilted, puckered or even three-dimensional. Either may be a saddle. This method missed our own marks against measurements. In r²SCAN+rVV10, dimers' binding on metals had a median error of 47% (0.09 eV; always guessing the measured median gives 34%), too strong in 6 of 14, with the right sign in 10 of 11 changes over 0.1 eV. Lone atoms' binding, nearly all on metals, had a median error of 26% (0.53 eV; always guessing the measured median gives 15%), too strong in 21 of 26, with the right sign in 48 of 62 changes over 0.1 eV. Whether the flat cluster of six is the lower gave the observed wetting in 50 of 59 pairs, and wrongly said 'wets' in 9 and 'does not wet' in 0, while guessing that metals alone are wetted gets 50. No nitride, silica or passivated face was among these. The search can miss a form's lowest cluster, and the slab, its mesh or a sheet's cell can be too small. A search of twice the effort from another seed, on 25 random pairs whose surface mostly stays intact, ended over 0.1 eV lower for 8 of 129 structures and as much higher for 1 (by at most 1.2 eV, or 11% of that one's binding against free atoms). It found 6 forms that the first hadn't, and missed 3. With a denser mesh (and a metal one layer thicker) or a wider sheet, the binding per atom of 12 clusters of four against free atoms moved by at most 0.09 eV (2%). Heaped less flat moved by at most 0.11 eV (10% of its mean size), but for one case whose new search missed the lowest heap, by 2.0 eV."], "members": [{"member": "Ag", "r²SCAN+rVV10": 0.53, "RPBE": 0.35, "PBEsol": 0.52}, {"member": "Al", "r²SCAN+rVV10": 0.47, "RPBE": 0.53, "PBEsol": 0.41}, {"member": "Au", "note": "Its own record lists doubts.", "r²SCAN+rVV10": 0.51, "RPBE": 0.27, "PBEsol": 0.52}, {"member": "Co", "r²SCAN+rVV10": 1.69, "RPBE": 1.67}, {"member": "Cu", "r²SCAN+rVV10": 0.98, "RPBE": 0.78, "PBEsol": 0.93}, {"member": "Fe", "r²SCAN+rVV10": 1.7, "RPBE": 1.55}, {"member": "Ir", "r²SCAN+rVV10": 2.42, "RPBE": 2.16, "PBEsol": 2.55}, {"member": "Mg", "r²SCAN+rVV10": 0.14, "RPBE": 0.26, "PBEsol": 0.05}, {"member": "Mo", "note": "A reacted structure lies 0.9 eV lower in r²SCAN+rVV10. Its own record lists doubts.", "r²SCAN+rVV10": 2.52, "RPBE": 2.34, "PBEsol": 2.51}, {"member": "Nb", "note": "Its own record lists doubts.", "r²SCAN+rVV10": 2.08, "RPBE": 1.97, "PBEsol": 2.04}, {"member": "Ni", "r²SCAN+rVV10": 1.53, "RPBE": 1.34}, {"member": "Pd", "note": "A reacted structure lies 0.3 eV lower in r²SCAN+rVV10. Its own record lists doubts.", "r²SCAN+rVV10": 0.89, "RPBE": 0.67, "PBEsol": 0.95}, {"member": "Pt", "note": "Its own record lists doubts.", "r²SCAN+rVV10": 1.35, "RPBE": 1.08, "PBEsol": 1.43}, {"member": "Re", "r²SCAN+rVV10": 3.23, "RPBE": 2.98, "PBEsol": 3.25}, {"member": "Rh", "r²SCAN+rVV10": 1.83, "RPBE": 1.61, "PBEsol": 1.96}, {"member": "Ru", "r²SCAN+rVV10": 2.43, "RPBE": 2.25, "PBEsol": 2.58}, {"member": "Ti", "r²SCAN+rVV10": 1.53, "RPBE": 1.57, "PBEsol": 1.55}, {"member": "W", "note": "Its own record lists doubts.", "r²SCAN+rVV10": 3.37, "RPBE": 3.04, "PBEsol": 3.21}, {"member": "Zn", "r²SCAN+rVV10": 0.4, "RPBE": 0.27, "PBEsol": 0.33}], "agreement": {"margin": 0.04, "RPBE against r²SCAN+rVV10": {"on_each_member's_sign": {"agree": 19, "disagree": 0}, "on_each_pair's_order": {"agree": 159, "disagree": 2, "too_close_to_tell": 10}, "mean_difference": -0.153, "mean_absolute_difference_as_percent_of_the_mean_size": 11.3, "mean_absolute_difference_in_changes_between_members_as_percent_of_their_mean_size": 12.0}, "PBEsol against r²SCAN+rVV10": {"on_each_member's_sign": {"agree": 16, "disagree": 0}, "on_each_pair's_order": {"agree": 113, "disagree": 1, "too_close_to_tell": 6}, "mean_difference": 0.00687, "mean_absolute_difference_as_percent_of_the_mean_size": 4.4, "mean_absolute_difference_in_changes_between_members_as_percent_of_their_mean_size": 8.3}}}]}